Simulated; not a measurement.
{"property": "segregation of a dopant, solute or vacancy to a planar fault", "host": "TaSi2", "host_structure": "C40", "fault": "stacking fault on (0 0 0 1), with a shift of 1/6[2 -1 -1 0]", "guest": "Nb on a site of Ta", "series": ["Guests on sites of Ta at the stacking fault on (0 0 0 1), with a shift of 1/6[2 -1 -1 0] in C40 TaSi2"], "definition": "A segregation energy is that of the cell with the guest at a site, less that with it at the reference, 12.1 Å from the fault's middle. A negative one means that the fault binds the guest.", "method": "r²SCAN, with plane waves and PAW, in a fixed periodic cell of 144 sites, in which the faults lie 26 Å apart and the guest 9.6 Å from its images. The learned potential PET-MAD, which knows no charge, relaxed 15 starts, with the guest or its neighbours pushed off each site. r²SCAN relaxed every atom, from each ideal site, keeping each start's symmetry. The plane waves faded out smoothly about a cutoff of 330 eV, with Gaussian smearing of 0.2 eV, and energies are taken to zero width. It was relaxed on 3×3×1 k-points, and its energy is on 8×8×2. The DFT code's search for lower electronic states ran on each final structure, on the coarser mesh, and included magnetic ones. PBEsol and RPBE repeated the main sites as single points on r²SCAN's structures, at 300 and 300 eV. The structures were scaled by 0.998 for PBEsol and 1.011 for RPBE, which brings the pure host to that functional's own volume. There is no spin–orbit coupling, and no vibration or temperature. Neighbours are listed out to 3.11 Å, or to 1.22 times the nearest one's distance if that is more.", "known_errors": "These segregation energies haven't been checked against measurements. Wider or longer cells, or denser k-meshes, moved the energies of ten substitutional solutes in nonmagnetic elemental metals by 0.005 eV (5%) on average, and at most by 0.02. Larger cells weren't tried in compounds. A search with three times the starts and no symmetry changed one of 13 cases drawn at random, none of them an interstitial, by over 0.01 eV. That was Ni in TiN, by 0.06, which can leave its site in several directions. A metal's expansion is an estimate, corrected by the finer mesh's stress and a guessed stiffness, and can differ by 0.05 Å from its relaxed structure's.", "segregation_energy_on_the_site_nearest_the_fault's_middle_eV": {"r2SCAN": -0.008, "PBEsol": -0.004, "RPBE": 0.0}, "agreement": "Every method is within 0.01 of zero.", "sites": [{"height_ang": 1.11, "segregation_energy_eV": {"r2SCAN": -0.008, "PBEsol": -0.004, "RPBE": 0.0}, "r2SCAN": {"without_the_guest": {"neighbours_ang": "4 Si at 2.636, 4 Si at 2.745, 2 Si at 2.783", "bader_charge_e": 0.92}, "neighbours_ang": "4 Si at 2.635, 4 Si at 2.747, 2 Si at 2.785", "move_off_the_site_ang": 0.0, "bader_charge_e": 0.89, "segregation_on_the_coarser_mesh_eV": -0.012}}, {"height_ang": -1.16, "segregation_energy_eV": {"r2SCAN": 0.012, "PBEsol": 0.013, "RPBE": 0.014}, "r2SCAN": {"without_the_guest": {"neighbours_ang": "2 Si at 2.582, 2 Si at 2.677, 2 Si at 2.698, 2 Si at 2.718, 2 Si at 2.861", "bader_charge_e": 0.93}, "neighbours_ang": "2 Si at 2.580, 2 Si at 2.680, 2 Si at 2.699, 2 Si at 2.718, 2 Si at 2.862", "move_off_the_site_ang": 0.0, "bader_charge_e": 0.9, "segregation_on_the_coarser_mesh_eV": 0.01}}, {"height_ang": -3.3, "segregation_energy_eV": {"r2SCAN": 0.016}, "r2SCAN": {"without_the_guest": {"neighbours_ang": "2 Si at 2.615, 2 Si at 2.623, 4 Si at 2.713, 2 Si at 2.849", "bader_charge_e": 0.95}, "neighbours_ang": "2 Si at 2.614, 2 Si at 2.624, 4 Si at 2.714, 2 Si at 2.849", "move_off_the_site_ang": 0.0, "bader_charge_e": 0.91, "segregation_on_the_coarser_mesh_eV": 0.014}}, {"height_ang": -12.06, "segregation_energy_eV": {"r2SCAN": 0.0}, "r2SCAN": {"without_the_guest": {"neighbours_ang": "4 Si at 2.604, 4 Si at 2.724, 2 Si at 2.825", "bader_charge_e": 0.94}, "neighbours_ang": "4 Si at 2.603, 4 Si at 2.725, 2 Si at 2.825", "move_off_the_site_ang": 0.0, "bader_charge_e": 0.9, "segregation_on_the_coarser_mesh_eV": -0.001}}, {"height_ang": 12.11, "role": "the reference", "stands_at_eV": 0.0, "r2SCAN": {"without_the_guest": {"neighbours_ang": "4 Si at 2.604, 4 Si at 2.724, 2 Si at 2.825", "bader_charge_e": 0.94}, "neighbours_ang": "4 Si at 2.604, 4 Si at 2.725, 2 Si at 2.824", "move_off_the_site_ang": 0.0, "bader_charge_e": 0.9}}], "change_in_the_fault's_energy_for_each_percent_of_those_sites_mJ_per_m2": {"about": "It's an estimate for dilute guests spread at random, with no segregation. One part sums the energies on the 3 atomic planes of Ta nearest the fault, and is uncertain by about 0.1, from the reference alone. The other is from the fault's own stress, as each per cent changes the lattice by +0.003%, taken as alike along all axes.", "r2SCAN": 0.3, "its_parts": {"from_the_sites": 0.2, "from_the_lattice": 0.2}}, "relaxation_volume_at_the_reference_from_the_cell's_pressure_r2SCAN_ang3": 0.4, "clean_fault_r2SCAN": {"energy_mJ_per_m2": 368, "expansion_along_the_normal_ang": 0.12, "volume_for_each_site_ang3": 14.46}, "perfect_crystal_r2SCAN": {"space_group": "P6_222 (180)", "unstrained_cell_to_which_the_indices_refer": {"a_ang": 4.776, "b_ang": 4.776, "c_ang": 6.558, "alpha": 90.0, "beta": 90.0, "gamma": 120.0}, "bulk_modulus_at_fixed_shape_and_sites_GPa": 196}, "structures_r2SCAN": {"about": "The atoms are those nearest the guest, in Å from it, with z along the fault's normal.", "cell_ang": [[9.552, 0.0, 0.0], [-4.776, 8.273, 0.0], [-1.194, 2.068, 26.35]], "at_a_height_of_1.11_ang": ["Nb 0.000 0.000 0.000", "Si 1.180 -0.793 -2.218", "Si -1.183 0.791 -2.218", "Si 1.170 -0.763 2.236", "Si -1.168 0.767 2.235", "Si 2.387 -1.355 0.017", "Si -2.387 1.356 0.016", "Si 2.392 1.355 0.016", "Si -2.392 -1.355 0.016", "Si 0.003 -2.785 0.016", "Si -0.003 2.785 0.016", "Ta 1.193 2.071 -2.273", "Ta -1.198 -2.074 -2.273", "Ta -1.194 -2.070 2.286", "Ta 1.197 2.074 2.286", "Si -1.207 3.341 -2.217", "Si 1.205 -3.343 -2.217", "Si 1.220 -3.367 2.235", "Si -1.218 3.371 2.236", "Si 3.590 0.792 -2.217", "Si -3.593 -0.793 -2.217", "Si -3.603 -0.764 2.236", "Si 3.605 0.768 2.235", "Si -0.003 -1.286 -4.423", "Si -0.002 1.287 -4.424", "Si 0.070 -1.407 4.435", "Si -0.068 1.412 4.435"], "at_the_reference": ["Nb 0.000 0.000 0.000", "Si 0.060 1.410 2.187", "Si -1.190 -0.757 -2.188", "Si -0.060 -1.411 2.187", "Si 1.192 0.756 -2.188", "Si -2.329 -1.413 0.001", "Si 0.060 2.724 -0.001", "Si 2.330 1.413 0.001", "Si -0.059 -2.725 -0.001", "Si -2.445 1.411 0.000", "Si 2.446 -1.412 0.000", "Ta -1.194 2.072 -2.189", "Ta -2.392 -0.002 2.191", "Ta 1.196 -2.073 -2.189", "Ta 2.393 0.001 2.190", "Si -2.327 -2.724 2.186", "Si 2.328 2.723 2.186", "Si 1.196 3.377 -2.188", "Si -1.194 -3.378 -2.188", "Si -2.446 2.721 2.186", "Si -3.580 0.757 -2.187", "Si 2.447 -2.723 2.185", "Si 3.582 -0.758 -2.187", "Si 1.194 0.756 4.374", "Si -1.194 -0.760 4.374", "Si 0.058 1.415 -4.378", "Si -0.055 -1.416 -4.378", "Ta -3.581 -2.068 -2.185", "Ta 0.000 4.135 2.187", "Ta 3.583 2.067 -2.185"]}, "run_times": ["r²SCAN relaxation of the perfect crystal, in the DFT code (9 atoms): 55 s on 8 vCPUs (AMD EPYC).", "a search of a boundary's structures on the learned potential PET-MAD (36 atoms): 29 s on 16 vCPUs (AMD EPYC).", "r²SCAN relaxation of a fault, with single points of it and of the perfect crystal, in the DFT code (36 atoms): 494 s on 16 vCPUs (AMD EPYC).", "a search of a guest's sites and forms on the learned potential PET-MAD (144 atoms): 81 s on 16 vCPUs (AMD EPYC).", "r²SCAN runs of the wide cell without a guest, in the DFT code, 2 runs (144 atoms): 373 to 1,024 s each on 16 vCPUs (Intel Xeon, Intel Xeon 6975P-C).", "r²SCAN relaxation and single point of a guest at one site, in the DFT code, 5 runs (144 atoms): 1,494 to 2,408 s each on 16 vCPUs (AMD EPYC 9755, Intel Xeon, Intel Xeon 6975P-C).", "PBEsol search for the perfect crystal's volume, in the DFT code (9 atoms): 19 s on 8 vCPUs (AMD EPYC).", "PBEsol single points on r²SCAN's structures, in the DFT code, 3 runs (144 atoms): 654 to 1,797 s each on 16 vCPUs (Intel Xeon).", "RPBE search for the perfect crystal's volume, in the DFT code (9 atoms): 19 s on 8 vCPUs (AMD EPYC).", "RPBE single points on r²SCAN's structures, in the DFT code, 3 runs (144 atoms): 709 to 1,591 s each on 16 vCPUs (AMD EPYC 9755, Intel Xeon, Intel Xeon 6975P-C)."]}